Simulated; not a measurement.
{"formula": "EuAlTaO5", "space_group": "C2/c", "property": "magnetic ground state among collinear orders", "method": {"name": "r²SCAN", "program": "dft", "known_error": "On compounds whose moments are Eu's in our tests, it told rightly whether a magnet has a net moment or is an antiferromagnet in 40 of 65, gave a net moment to 25 of the 51 antiferromagnets, and gave moments to all 6 that have no magnetic order. Its competing phases and elements may have used any of our builds. Put on one zero, their energies agreed within 0.13 meV per atom in nine of ten, but about one magnetic run in fifty ended in another state."}, "notes": ["The moments are spins alone, and a site's is that within a sphere whose radius is about 0.4 of its atom's shortest bond.", "The values with spin–orbit coupling rest on a further run, with no atom moved and the spins started along c. All the others leave it out.", "r²SCAN can make the volume of a compound of divalent Eu 5% too small.", "r²SCAN puts europium's filled 4f states too high, so the real gap may be much wider than r²SCAN's.", "The ground state's two gaps alone don't show whether spin–orbit coupling has inverted the bands.", "With spin–orbit coupling a gap in r²SCAN is usually too narrow, unless the bands are inverted, so it needn't be nearer the real one than the gap without."], "caution": "Some of these results are doubtful; see the notes after them.", "structure": {"cell": {"a": 6.864, "b": 9.09, "c": 7.434, "beta": 114.54}, "sites": [["Eu", "4e", 0, 0.3307, 0.25], ["Al", "4e", 0, 0.6848, 0.25], ["Ta", "4a", 0, 0, 0], ["O", "4e", 0, 0.0648, 0.25], ["O", "8f", 0.0944, 0.2051, 0.6064], ["O", "8f", 0.1961, 0.4378, 0.9069]], "relaxed_in": "r²SCAN", "starting_structure": "a guess, made by putting other elements into another crystal's structure, and relaxing or resizing it with learned potentials"}, "values": {"magnetic_order": "ferromagnetic", "kind_of_order_is_decided_in_this_method": false, "net_moment_μB_per_formula_unit": 7.0, "magnetisation_T": 0.77, "site_moments_μB": {"Eu": 6.65, "Ta": 0.04}, "with_spin_orbit": {"sizes_of_spin_moments_μB": {"Eu": 6.61}, "net_spin_moment_μB_per_formula_unit": 6.97}, "without_it_on_the_same_k_points": {"sizes_of_spin_moments_μB": {"Eu": 6.65}, "net_spin_moment_μB_per_formula_unit": 7.0}, "list_of_orders": [{"order": "spins opposed in half of the Eu–Eu pairs at 4.14 Å and none at 4.83 Å", "energy_meV_per_magnetic_atom": -0.1}, {"order": "spins opposed in all of the Eu–Eu pairs at 4.14 Å and all at 4.83 Å", "energy_meV_per_magnetic_atom": -0.1}, {"order": "spins opposed in half of the Eu–Eu pairs at 4.14 Å and half at 4.83 Å", "energy_meV_per_magnetic_atom": -0.1}, {"order": "parallel spins", "energy_meV_per_magnetic_atom": 0}]}, "ground_state": {"method": "r²SCAN", "program": "dft", "energy_above_hull_meV_per_atom": 11}, "notes_on_the_results": {"notes": ["By their coarse meshes of k-points, the list's energies can be several meV off.", "The lowest orders that were compared lie within 1 meV per magnetic atom of each other, so in this method the crystal would order only below about 10 K, if at all, unless other pairs of spins couple more strongly.", "The magnetic order is undecided, since the lowest states are too close to rank with confidence. One of them has opposed spins and no net moment, and the values are for another.", "No state is clearly lower than this one, of those found from ten collinear starts. The list's distances and energies, per Eu, are from rougher runs with fewer k-points, on the structure relaxed from parallel spins. With the two compared states relaxed and with the full k-points, the lowest of them lies 0.1 meV per Eu below this state, which is too little to count. The gap depends on the order: in r²SCAN and on the same k-points, another state, with opposed spins and no net moment, has a gap that is 0.07 eV wider. The list leaves out further states, from +0.1 up."]}}